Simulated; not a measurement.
{"material": "amorphous As₂₀Se₄₇.₂S₃₂.₈", "family": "chalcogenide glasses", "design": {"Ge": 0, "As": 20, "Sb": 0, "Si": 0, "Ga": 0, "chalcogens": {"Se": 59, "S": 41}}, "nominal_atomic_percent": {"As": 20, "Se": 47.2, "S": 32.8}, "method": "One small cell of this glass, which a learned potential quenched from the melt. r²SCAN-D3 in the DFT code relaxed the atoms without spin, in a cell whose volume the potential had set, and HSE06 was run on the result. A gap lies between a cell's highest filled and lowest empty levels at Γ. The gap without tail states leaves about four orbitals per hundred atoms out of each band. The formation energy is from the elements' crystals, with no correction. The quench is many orders of magnitude faster than any real melt's, and the glass has no hydrogen or pores, so a deposited film may be denser or lighter. This composition may crystallise or unmix when it is really melted. In tests r²SCAN-D3 lowered the potential's resting cells by 20 to 75 meV/atom, so the potential's structures are approximate.", "check_against_measurements": "None of these values has been checked against measurements.", "atoms_in_the_cell": {"As": 16, "S": 26, "Se": 38}, "shows_crystalline_order": false, "formation_energy_ev_per_atom": 0.055, "r2scan_gap_ev": 1.361, "r2scan_gap_without_tail_states_ev": 1.728, "hse06_gap_ev": 1.957, "hse06_gap_without_tail_states_ev": 2.345, "relaxation": {"converged": true, "steps": 48, "energy_change_ev": -4.928, "largest_force_left_ev_per_angstrom": 0.063}, "structure_from_the_learned_potential": {"cubic_cell_side_angstrom": 13.378, "positions_angstrom": {"As": [[2.428, 10.254, 6.849], [12.384, 0.35, 10.299], [9.675, 7.331, 4.761], [8.983, 4.428, 7.877], [8.929, 5.765, 0.376], [2.393, 7.965, 4.268], [6.974, 10.516, 12.507], [7.741, 7.208, 12.095], [3.727, 8.575, 9.511], [8.746, 2.674, 11.876], [5.107, 3.541, 8.944], [6.115, 7.483, 0.644], [7.143, 1.296, 7.553], [12.727, 8.921, 5.504], [9.804, 12.672, 12.634], [11.62, 3.597, 9.898]], "S": [[4.232, 8.119, 11.698], [10.842, 8.198, 6.51], [2.848, 2.067, 7.202], [2.093, 7.734, 0.877], [7.704, 12.466, 0.051], [4.707, 0.71, 0.692], [0.124, 4.304, 1.921], [2.356, 5.498, 8.254], [7.872, 2.931, 4.78], [13.277, 3.623, 11.488], [2.564, 11.496, 0.312], [7.734, 6.741, 2.075], [5.433, 1.505, 2.418], [0.01, 8.523, 11.139], [0.799, 10.796, 1.154], [4.043, 11.352, 3.954], [6.45, 5.14, 9.897], [2.955, 11.96, 8.271], [7.134, 12.544, 4.728], [6.184, 9.693, 1.092], [5.954, 8.691, 9.013], [13.262, 0.809, 8.251], [13.168, 2.369, 2.324], [9.017, 2.219, 8.429], [10.047, 4.438, 11.314], [0.196, 11.83, 10.731]], "Se": [[2.559, 0.213, 1.096], [10.451, 8.865, 3.034], [6.258, 6.634, 8.216], [11.915, 6.842, 11.194], [7.222, 4.509, 6.18], [10.269, 1.545, 0.0], [0.656, 6.853, 5.527], [0.759, 1.63, 11.405], [11.619, 5.366, 2.616], [12.098, 5.825, 9.073], [10.816, 11.626, 1.207], [4.831, 3.652, 2.274], [8.414, 12.864, 6.495], [12.028, 10.28, 10.982], [5.984, 7.556, 4.27], [2.09, 11.727, 4.919], [2.804, 6.356, 2.498], [3.535, 10.926, 10.108], [3.11, 4.426, 9.99], [3.444, 3.866, 4.159], [12.935, 12.631, 1.148], [7.467, 3.883, 0.168], [5.422, 11.52, 5.691], [9.014, 9.183, 12.47], [5.324, 1.847, 10.652], [10.036, 3.315, 4.506], [4.191, 7.399, 5.798], [6.568, 0.14, 9.594], [12.515, 0.058, 4.84], [7.726, 8.613, 5.438], [2.77, 6.614, 12.457], [4.052, 1.898, 5.371], [10.947, 4.305, 6.456], [0.122, 9.987, 7.53], [12.001, 7.559, 1.839], [0.169, 2.168, 4.548], [1.58, 3.895, 6.859], [11.551, 0.18, 6.989]]}}, "structure_relaxed_by_dft": {"cubic_cell_side_angstrom": 13.378, "positions_angstrom": {"As": [[1.813, 10.283, 6.854], [12.421, 0.536, 10.312], [9.415, 7.24, 4.685], [9.335, 4.459, 7.662], [8.841, 5.943, 0.29], [2.274, 8.079, 4.36], [7.182, 10.762, 12.894], [7.771, 7.591, 12.08], [3.637, 8.273, 9.543], [9.24, 2.665, 11.887], [5.328, 3.738, 9.027], [6.048, 7.595, 0.585], [7.312, 1.354, 7.457], [12.366, 8.927, 5.444], [10.012, 12.955, 13.044], [12.127, 4.172, 10.079]], "S": [[4.072, 7.855, 11.752], [10.572, 8.093, 6.498], [2.949, 2.218, 6.622], [1.577, 7.335, 0.83], [7.977, 12.609, 0.651], [4.778, 12.871, 0.014], [12.982, 4.692, 3.271], [2.544, 5.392, 7.993], [8.266, 2.718, 4.924], [13.357, 3.543, 11.904], [1.827, 10.98, 13.09], [7.446, 6.392, 1.987], [4.867, 13.166, 2.039], [12.983, 9.133, 11.98], [1.173, 10.925, 1.656], [3.95, 10.848, 4.519], [6.779, 5.291, 9.859], [2.864, 11.688, 8.279], [7.04, 12.6, 4.795], [6.162, 9.726, 1.288], [5.815, 8.678, 9.121], [12.917, 1.305, 8.251], [0.129, 2.842, 2.566], [9.015, 2.357, 8.555], [10.2, 4.619, 11.207], [13.23, 11.851, 9.978]], "Se": [[2.66, 12.996, 12.78], [10.042, 8.792, 2.979], [6.62, 6.813, 8.236], [11.911, 7.288, 11.817], [7.589, 4.553, 5.977], [10.502, 1.815, 0.412], [0.522, 7.019, 5.66], [1.012, 1.845, 10.965], [11.312, 5.421, 1.794], [12.565, 6.471, 9.648], [10.927, 11.828, 1.604], [5.679, 1.841, 2.244], [8.332, 12.692, 6.539], [11.639, 10.659, 10.975], [5.718, 7.986, 4.044], [2.076, 11.935, 5.101], [2.853, 6.575, 2.549], [3.208, 10.554, 10.161], [3.2, 4.486, 9.882], [4.02, 3.164, 3.172], [13.129, 12.577, 1.894], [7.609, 3.948, 13.095], [5.503, 11.368, 5.94], [9.156, 9.378, 12.865], [5.831, 2.107, 10.729], [10.22, 3.259, 4.186], [4.095, 7.022, 5.536], [6.286, 0.232, 9.351], [12.408, 13.177, 5.079], [7.552, 8.729, 5.3], [2.485, 6.427, 12.455], [4.589, 3.101, 5.47], [11.168, 4.207, 6.199], [12.853, 10.276, 7.397], [11.855, 7.684, 1.864], [0.461, 1.612, 4.385], [1.446, 3.835, 6.86], [11.261, 0.633, 6.93]]}}, "run_times": ["a learned potential's quench at 0.5 K/ps in LAMMPS, 4 melts to a run, 4 runs (399 to 400 atoms): 5,778 to 5,901 s each on 4 vCPUs (AMD EPYC).", "a learned potential's quench of 6 small cells in LAMMPS (80 atoms): 535 s on 4 vCPUs (AMD EPYC).", "r²SCAN-D3 relaxation, 6 runs (79 to 81 atoms): 294 to 717 s each on 16 vCPUs (AMD EPYC, Intel Xeon).", "r²SCAN-D3 single point, 6 runs (79 to 81 atoms): 12 to 19 s each on 16 vCPUs (AMD EPYC).", "HSE06 single point, 6 runs (79 to 81 atoms): 31 to 37 s each on 16 vCPUs (AMD EPYC, Intel Xeon)."]}